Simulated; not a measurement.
{"reaction": "WCl5 + B(OH)(OSiH3)2 → W(OB(OSiH3)2)Cl4 + HCl", "site": "B(OH)(OSiH3)2 stands for boron's hydroxyl. The surface is silica.", "what": "Exchange. It breaks W–Cl and H–O, and makes W–O and H–Cl.", "about": "In area-selective deposition, unwanted growth often starts at a few sites or flaws of the surface that should stay bare. This is one first reaction at such a site, of a precursor, a fragment of one, an inhibitor, a co-reactant or a by-product. The second reactant is a small molecule that stands for one site of a surface, and its other groups only cap the bonds that would go on into the solid. It's free in the gas, so it lacks the solid's stiffness, crowding and neighbouring sites, and a cap that bends round and binds can set a value or a trend. Each molecule is taken as a monomer, though some dimerise, as many of Al's do. The entropies and rates are those of two free molecules, so they don't give a chance of sticking to a surface. The reaction was listed by rule, so the same pair may react faster in another way, and its molecules may never have been made. A complex may be held by a cap, and needn't be the lowest. Formulas show which atoms were joined at the start, and no multiple bonds.", "method": {"program": "PySCF 2.15.1, in Gaussian basis sets with density fitting. Elements beyond Kr have scalar-relativistic core potentials, and lighter ones no relativity.", "search": "The learned potential OrbMol-v2 searched each molecule's shapes, conformers and spins. It sought the path from random guesses with the bonds half made, and by drawing the free molecules together, and followed each saddle down on both sides. Isomers of one complex are taken to interconvert freely.", "structures": "The lowest few forms of each molecule and the lowest path's saddles were relaxed in ωB97X-D3(BJ), in def2-TZVP with def2-SVP on C and H. So were that path's intermediates, and the reactants' complex and the deepest one where the potential binds them by over 34 kJ/mol, in one whole spin. That functional also gave the harmonic vibrations (by finite differences), the dipoles, the Mayer bond orders and the Hirshfeld charges, whose free atoms are spherical, spin-restricted Hartree–Fock ones.", "energies": "Single points on those structures in def2-TZVPD, with no counterpoise correction. ωB97M-V is the main method, and each molecule has the spin that is lowest in it. Open shells are unrestricted, and so is a singlet saddle, pair's complex or molecule with a partly filled d shell, where ωB97X-D3(BJ) finds that lower. Those states were tested for stability only in that functional, from which the others start. The d⁰ molecules of Cr, Ru and Os were tested too, unless a doubt says otherwise, but are taken as open shells only where all four functionals prefer that by 8 kJ/mol or more, since exact exchange favours it. Other singlet molecules are restricted and untested. r²SCAN has no exact exchange, and usually puts barriers too low. Spin–orbit coupling is left out, but for the levels of free O, OH and halogen atoms, which are from separate first-order PBE0 runs in our DFT code.", "thermal_terms": "Ideal gases at 1 bar, of rigid rotors with unscaled harmonic vibrations, each in one conformer. The entropy of modes under about 100 cm⁻¹ is damped by Grimme's formula. All the methods share these terms.", "rates": "Transition-state theory from the free reactants over each saddle, with Eckart's tunnelling. That is in series with their meeting, as hard spheres 5 Å across, and with the products' parting, by detailed balance with such a meeting (or for a single product, with its falling apart at kT/h). They're forward rates, in the limit of high pressure, with any complex in a steady state. An error of 10 kJ/mol changes one eightfold at 300 °C. The shared entropies' error can be tenfold too, and isn't in the spread."}, "known_errors": ["Against measurements on small molecules, ωB97M-V missed three of our five marks. Its reaction enthalpies are off by 7 kJ/mol on average (8%) in 27 cases with no transition metal, which passed, and by 20 (24%) in 14 with one, which missed. Its 16 rates of abstraction are off threefold on average, which passed. Its 12 other rates are off twentyfold, and their changes between like cases by 106%, which missed. The worst are its only two of transition metals: Ti(NMe2)4 with NH3 is ten million times too slow, for no known reason, and Fe(CO)4 with H2, which changes spin, 20,000 times too fast. Its 20 activation energies are off by 7 kJ/mol (42%), which missed. In that order CCSD(T), which lacks that Ti case, is off by 6%, 16%, elevenfold, eightfold and 21%. Four more cases have no calculated rate. Nearly all the rates are of silanes and germanes, and none is of Mo, W, Ru, Rh or Ir, nor of an exchange between centres, a silylation, an addition to an oxo or a transfer of O.", "In 47 random cases with a rate, most of them small, a separate search from other random starts gave one over ten times higher in 1 (2%), by 300,000 times, and over ten times lower in 2.", "DFT refines only the potential's lowest saddle for a stage, unless that fails. ", "No site's model was checked against a measurement on a surface. So a small difference between two sites may be chance."], "molecules": {"WCl5": {"spin": "doublet", "reacting_bonds": ["W–Cl 2.30 Å, order 1.10"], "charges_e": ["W +0.51"], "dipole_D": 0.77, "symmetry_number": 6}, "B(OH)(OSiH3)2": {"spin": "singlet", "reacting_bonds": ["H–O 0.96 Å, order 0.91"], "dipole_D": 0.68, "symmetry_number": 1}, "W(OB(OSiH3)2)Cl4": {"spin": "doublet", "reacting_bonds": ["W–O 1.80 Å, order 1.24"], "charges_e": ["W +0.61"], "dipole_D": 3.14, "symmetry_number": 1}, "HCl": {"spin": "singlet", "reacting_bonds": ["H–Cl 1.28 Å, order 0.99"], "dipole_D": 1.26, "symmetry_number": 1}}, "reaction_enthalpy_at_298_K_kJ_mol": {"ωB97M-V": -25.3, "PW6B95-D3(BJ)": -18.5, "PBE0-D3(BJ)": -14.7, "r²SCAN-D4": -14.9, "range": "10.6 kJ/mol, 58% of their mean size", "signs": "agree"}, "of_which_zero_point_kJ_mol": -11.6, "reaction_entropy_at_298_K_J_mol_K": -25.3, "ωB97M-V_reaction_free_energy_at_1_bar_kJ_mol": {"100 °C": -15.2, "200 °C": -11.9, "300 °C": -8.5, "400 °C": -5.1}, "paths": [{"whole_spin": "doublet", "tries": 224, "path": "The lowest found. A lower one may exist.", "stages": [{"saddle_between": "the reactants' complex and the products' complex, by descents on the potential, whose saddle is like this one", "imaginary_mode_cm-1": "975i", "enthalpy_over_the_free_reactants_at_298_K_kJ_mol": {"ωB97M-V": 9.5, "PW6B95-D3(BJ)": 13.9, "PBE0-D3(BJ)": 8.8, "r²SCAN-D4": 4.4, "range": "9.5 kJ/mol, 104% of their mean size", "signs": "agree"}, "of_which_zero_point_kJ_mol": -11.0, "entropy_at_298_K_J_mol_K": -185.5, "parting": ["W–Cl 2.60 Å, order 0.52", "H–O 1.33 Å, order 0.27"], "forming": ["W–O 1.99 Å, order 0.73", "H–Cl 1.47 Å, order 0.63"], "charge_on_the_first_reactants_atoms_e": 0.02, "spin_on_them": 0.99, "structure_Å": "W 0.00 0.00 0.00; Cl -2.43 0.26 -0.90; Cl 0.13 -2.13 -0.92; Cl 0.60 1.00 -1.89; Cl -0.29 1.95 1.18; Cl 1.96 -0.36 1.03; O -1.31 -0.81 1.25; H -2.24 -0.40 0.40; B -1.45 -2.17 1.61; O -2.49 -2.84 1.08; Si -2.84 -4.46 1.20; H -4.04 -4.69 0.37; H -1.70 -5.26 0.69; H -3.12 -4.81 2.62; O -0.60 -2.73 2.50; Si 0.47 -2.21 3.66; H 0.40 -0.73 3.79; H 0.07 -2.85 4.93; H 1.83 -2.65 3.27"}], "lowest_complexes_found": [{"what": "the reactants' complex", "enthalpy_over_the_free_reactants_at_298_K_kJ_mol": {"ωB97M-V": -59.3, "PW6B95-D3(BJ)": -58.9, "PBE0-D3(BJ)": -54.4, "r²SCAN-D4": -54.0, "range": "5.3 kJ/mol, 9% of their mean size", "signs": "agree"}, "entropy_at_298_K_J_mol_K": -170.2, "parting": ["W–Cl 2.32 Å, order 1.05", "H–O 0.97 Å, order 0.86"], "forming": ["W–O 2.23 Å, order 0.29", "H–Cl 2.82 Å, order 0.00"], "charge_on_the_first_reactants_atoms_e": -0.15, "spin_on_them": 0.98}]}], "rates": {"°C": [100, 200, 300, 400], "log10_rate_constant_cm3_per_molecule_and_s": {"ωB97M-V": [-17.3, -16.9, -16.7, -16.5], "PW6B95-D3(BJ)": [-17.9, -17.4, -17.1, -16.8], "PBE0-D3(BJ)": [-17.2, -16.9, -16.6, -16.4], "r²SCAN-D4": [-16.6, -16.4, -16.2, -16.1], "range": [1.3, 1.0, 0.9, 0.7]}, "ωB97M-V_log10_chance_per_collision": [-7.6, -7.3, -7.1, -7.0], "ωB97M-V_limited_at_300_°C_by": "a saddle", "ωB97M-V_tunnelling_factor_at_the_highest_saddle": [1.8, 1.4, 1.3, 1.2]}, "doubts": ["An open 5d shell has strong spin–orbit coupling, which is left out, and can move these energies by tens of kJ/mol."], "run_times": ["search over shapes, conformers and spins, with the learned potential OrbMol-v2, 4 runs (2 to 17 atoms): 10 to 82 s each on 4 vCPUs (AMD EPYC, Intel Xeon).", "ωB97X-D3(BJ) relaxations and vibrations, and single points in four functionals, in PySCF, 2 runs (6 to 17 atoms): 1,793 to 10,087 s each on 16 vCPUs (AMD EPYC).", "ωB97X-D3(BJ) relaxations and vibrations, and single points in four functionals, in PySCF (13 atoms): 347 s on 8 vCPUs (AMD EPYC).", "ωB97X-D3(BJ) relaxations and vibrations, and single points in four functionals, in PySCF (2 atoms): 8 s on 4 vCPUs (AMD EPYC).", "search for a reaction's path, with the learned potential OrbMol-v2, 2 runs (19 atoms): 456 to 612 s each on 16 vCPUs (AMD EPYC).", "ωB97X-D3(BJ) saddle search and vibrations, and single points in four functionals, in PySCF (19 atoms): 3,749 s on 32 vCPUs (AMD EPYC).", "ωB97X-D3(BJ) relaxation of a complex, its vibrations, and single points in four functionals, in PySCF (19 atoms): 10,583 s on 32 vCPUs (Intel Xeon)."]}